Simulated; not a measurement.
{"series": "Re clusters on Pt(111)", "what_changes": "the number of atoms", "about": "These values are gathered from the members' own records, and the series may have further members that aren't given here. A pair of members is compared in the methods that have both. The methods disagree on it if two put it in opposite orders, each by more than any stated margin, and it's otherwise too close to tell if one is within that margin. Signs are counted likewise. A percentage is null where the mean size is within the margin. Agreement between methods doesn't show that they're right.", "quantities": [{"quantity": "heaped less flat, for the whole cluster (positive if flat is lower), in eV", "methods_and_checks": ["Slab DFT in our DFT code, on the lowest flat and heaped clusters that a search with learned potentials and DFT found. Each semilocal method relaxed those, and any hybrid's or VASP's values are single points. A positive binding is a gain. One that breaks or much stretches a bond of the slab counts as reacted, and is used only where no other was found, or where most clusters react. A cluster is heaped if an atom sits on top of others, or stands over 1.2 Å above one and clearly further from the slab, so an upright one counts. Any other is called flat, and can be tilted, puckered or even three-dimensional. Either may be a saddle. This method missed our own marks against measurements. In r²SCAN+rVV10, dimers' binding on metals had a median error of 47% (0.09 eV; always guessing the measured median gives 34%), too strong in 6 of 14, with the right sign in 10 of 11 changes over 0.1 eV. Lone atoms' binding, nearly all on metals, had a median error of 26% (0.53 eV; always guessing the measured median gives 15%), too strong in 21 of 26, with the right sign in 48 of 62 changes over 0.1 eV. Whether the flat cluster of six is the lower gave the observed wetting in 50 of 59 pairs, and wrongly said 'wets' in 9 and 'does not wet' in 0, while guessing that metals alone are wetted gets 50. No nitride, silica or passivated face was among these. The search can miss a form's lowest cluster, and the slab, its mesh or a sheet's cell can be too small. A search of twice the effort from another seed, on 25 random pairs whose surface mostly stays intact, ended over 0.1 eV lower for 8 of 129 structures and as much higher for 1 (by at most 1.2 eV, or 11% of that one's binding against free atoms). It found 6 forms that the first hadn't, and missed 3. With a denser mesh (and a metal one layer thicker) or a wider sheet, the binding per atom of 12 clusters of four against free atoms moved by at most 0.09 eV (2%). Heaped less flat moved by at most 0.11 eV (10% of its mean size), but for one case whose new search missed the lowest heap, by 2.0 eV."], "members": [{"member": "2 atoms", "note": "Its own record lists doubts.", "r²SCAN+rVV10": 2.35, "RPBE": 1.91, "PBEsol": 2.62}, {"member": "3 atoms", "note": "Its own record lists doubts.", "r²SCAN+rVV10": 1.59, "RPBE": 1.04, "PBEsol": 1.49}, {"member": "4 atoms", "note": "Its own record lists doubts.", "r²SCAN+rVV10": 1.19, "RPBE": 0.79, "PBEsol": 1.07}, {"member": "5 atoms", "note": "Its own record lists doubts.", "r²SCAN+rVV10": -0.36, "RPBE": -0.59, "PBEsol": -0.43}, {"member": "6 atoms", "note": "Its own record lists doubts.", "r²SCAN+rVV10": 0.22, "RPBE": 0.23, "PBEsol": 0.42}], "agreement": {"margin": 0.05, "all methods": {"on_each_member's_sign": {"agree": 5, "disagree": 0}, "on_each_pair's_order": {"agree": 10, "disagree": 0}}, "RPBE against r²SCAN+rVV10": {"on_each_member's_sign": {"agree": 5, "disagree": 0}, "on_each_pair's_order": {"agree": 10, "disagree": 0}, "mean_difference": -0.322, "mean_absolute_difference_as_percent_of_the_mean_size": 28.5, "mean_absolute_difference_in_changes_between_members_as_percent_of_their_mean_size": 19.6}, "PBEsol against r²SCAN+rVV10": {"on_each_member's_sign": {"agree": 5, "disagree": 0}, "on_each_pair's_order": {"agree": 10, "disagree": 0}, "mean_difference": 0.036, "mean_absolute_difference_as_percent_of_the_mean_size": 13.3, "mean_absolute_difference_in_changes_between_members_as_percent_of_their_mean_size": 15.9}}}, {"quantity": "binding of the last atom, against a lone adatom, in eV", "methods_and_checks": ["Slab DFT in our DFT code, on the lowest flat and heaped clusters that a search with learned potentials and DFT found. Each semilocal method relaxed those, and any hybrid's or VASP's values are single points. A positive binding is a gain. One that breaks or much stretches a bond of the slab counts as reacted, and is used only where no other was found, or where most clusters react. A cluster is heaped if an atom sits on top of others, or stands over 1.2 Å above one and clearly further from the slab, so an upright one counts. Any other is called flat, and can be tilted, puckered or even three-dimensional. Either may be a saddle. This method missed our own marks against measurements. In r²SCAN+rVV10, dimers' binding on metals had a median error of 47% (0.09 eV; always guessing the measured median gives 34%), too strong in 6 of 14, with the right sign in 10 of 11 changes over 0.1 eV. Lone atoms' binding, nearly all on metals, had a median error of 26% (0.53 eV; always guessing the measured median gives 15%), too strong in 21 of 26, with the right sign in 48 of 62 changes over 0.1 eV. Whether the flat cluster of six is the lower gave the observed wetting in 50 of 59 pairs, and wrongly said 'wets' in 9 and 'does not wet' in 0, while guessing that metals alone are wetted gets 50. No nitride, silica or passivated face was among these. The search can miss a form's lowest cluster, and the slab, its mesh or a sheet's cell can be too small. A search of twice the effort from another seed, on 25 random pairs whose surface mostly stays intact, ended over 0.1 eV lower for 8 of 129 structures and as much higher for 1 (by at most 1.2 eV, or 11% of that one's binding against free atoms). It found 6 forms that the first hadn't, and missed 3. With a denser mesh (and a metal one layer thicker) or a wider sheet, the binding per atom of 12 clusters of four against free atoms moved by at most 0.09 eV (2%). Heaped less flat moved by at most 0.11 eV (10% of its mean size), but for one case whose new search missed the lowest heap, by 2.0 eV."], "members": [{"member": "2 atoms", "note": "Its own record lists doubts.", "r²SCAN+rVV10": 0.99, "RPBE": 0.84, "PBEsol": 1.16}, {"member": "3 atoms", "note": "Its own record lists doubts.", "r²SCAN+rVV10": 1.53, "RPBE": 1.4, "PBEsol": 1.82}, {"member": "4 atoms", "note": "Its own record lists doubts.", "r²SCAN+rVV10": 1.7, "RPBE": 1.54, "PBEsol": 1.91}, {"member": "5 atoms", "note": "Its own record lists doubts.", "r²SCAN+rVV10": 1.66, "RPBE": 1.73, "PBEsol": 1.95}, {"member": "6 atoms", "note": "Its own record lists doubts.", "r²SCAN+rVV10": 1.56, "RPBE": 1.21, "PBEsol": 1.75}], "agreement": {"margin": 0.05, "all methods": {"on_each_member's_sign": {"agree": 5, "disagree": 0}, "on_each_pair's_order": {"agree": 8, "disagree": 0, "too_close_to_tell": 2}}, "RPBE against r²SCAN+rVV10": {"on_each_member's_sign": {"agree": 5, "disagree": 0}, "on_each_pair's_order": {"agree": 8, "disagree": 0, "too_close_to_tell": 2}, "mean_difference": -0.144, "mean_absolute_difference_as_percent_of_the_mean_size": 11.6, "mean_absolute_difference_in_changes_between_members_as_percent_of_their_mean_size": 56.1}, "PBEsol against r²SCAN+rVV10": {"on_each_member's_sign": {"agree": 5, "disagree": 0}, "on_each_pair's_order": {"agree": 8, "disagree": 0, "too_close_to_tell": 2}, "mean_difference": 0.23, "mean_absolute_difference_as_percent_of_the_mean_size": 15.5, "mean_absolute_difference_in_changes_between_members_as_percent_of_their_mean_size": 21.9}}}, {"quantity": "energy per atom over the bulk metal, in eV", "methods_and_checks": ["Slab DFT in our DFT code, on the lowest flat and heaped clusters that a search with learned potentials and DFT found. Each semilocal method relaxed those, and any hybrid's or VASP's values are single points. A positive binding is a gain. One that breaks or much stretches a bond of the slab counts as reacted, and is used only where no other was found, or where most clusters react. A cluster is heaped if an atom sits on top of others, or stands over 1.2 Å above one and clearly further from the slab, so an upright one counts. Any other is called flat, and can be tilted, puckered or even three-dimensional. Either may be a saddle. This method missed our own marks against measurements. In r²SCAN+rVV10, dimers' binding on metals had a median error of 47% (0.09 eV; always guessing the measured median gives 34%), too strong in 6 of 14, with the right sign in 10 of 11 changes over 0.1 eV. Lone atoms' binding, nearly all on metals, had a median error of 26% (0.53 eV; always guessing the measured median gives 15%), too strong in 21 of 26, with the right sign in 48 of 62 changes over 0.1 eV. Whether the flat cluster of six is the lower gave the observed wetting in 50 of 59 pairs, and wrongly said 'wets' in 9 and 'does not wet' in 0, while guessing that metals alone are wetted gets 50. No nitride, silica or passivated face was among these. The search can miss a form's lowest cluster, and the slab, its mesh or a sheet's cell can be too small. A search of twice the effort from another seed, on 25 random pairs whose surface mostly stays intact, ended over 0.1 eV lower for 8 of 129 structures and as much higher for 1 (by at most 1.2 eV, or 11% of that one's binding against free atoms). It found 6 forms that the first hadn't, and missed 3. With a denser mesh (and a metal one layer thicker) or a wider sheet, the binding per atom of 12 clusters of four against free atoms moved by at most 0.09 eV (2%). Heaped less flat moved by at most 0.11 eV (10% of its mean size), but for one case whose new search missed the lowest heap, by 2.0 eV."], "members": [{"member": "2 atoms", "note": "Its own record lists doubts.", "r²SCAN+rVV10": 2.25, "RPBE": 2.1, "PBEsol": 2.42}, {"member": "3 atoms", "note": "Its own record lists doubts.", "r²SCAN+rVV10": 1.91, "RPBE": 1.78, "PBEsol": 2.0}, {"member": "4 atoms", "note": "Its own record lists doubts.", "r²SCAN+rVV10": 1.69, "RPBE": 1.58, "PBEsol": 1.77}, {"member": "5 atoms", "note": "Its own record lists doubts.", "r²SCAN+rVV10": 1.57, "RPBE": 1.42, "PBEsol": 1.63}, {"member": "6 atoms", "note": "Its own record lists doubts.", "r²SCAN+rVV10": 1.51, "RPBE": 1.41, "PBEsol": 1.57}], "agreement": {"margin": 0.04, "all methods": {"on_each_member's_sign": {"agree": 5, "disagree": 0}, "on_each_pair's_order": {"agree": 9, "disagree": 0, "too_close_to_tell": 1}}, "RPBE against r²SCAN+rVV10": {"on_each_member's_sign": {"agree": 5, "disagree": 0}, "on_each_pair's_order": {"agree": 9, "disagree": 0, "too_close_to_tell": 1}, "mean_difference": -0.128, "mean_absolute_difference_as_percent_of_the_mean_size": 7.2, "mean_absolute_difference_in_changes_between_members_as_percent_of_their_mean_size": 7.7}, "PBEsol against r²SCAN+rVV10": {"on_each_member's_sign": {"agree": 5, "disagree": 0}, "on_each_pair's_order": {"agree": 10, "disagree": 0}, "mean_difference": 0.092, "mean_absolute_difference_as_percent_of_the_mean_size": 5.2, "mean_absolute_difference_in_changes_between_members_as_percent_of_their_mean_size": 13.7}}}]}